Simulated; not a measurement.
{"material": "P-43m Cu₃TaSe₄(110) on F-43m InSb(110)", "family": "junctions of semiconductors and insulators", "design": {"substrate": "InSb", "film": "Cu3TaSe4", "fit": 1}, "method": "One abrupt interface between two stoichiometric slabs in vacuum, at 0 K, with the film strained to the substrate. Indices are on the axes of each space group's standard setting. Each crystal was relaxed beforehand in r²SCAN+rVV10 in VASP. The learned potential PET-MAD ranked its faces and endings, and with D3 chose the arrangement, and but for magnetic metals and some other magnets set the film's thinning and inner displacements and each slab's far face, which DFT holds as they are. r²SCAN+rVV10 in our DFT code (PAW, 480 eV, dipole correction) relaxed up to 6 Å on each side of the interface, and the same atoms of each slab alone, for up to three pairs of endings. The values are those of the pair with the highest work of separation less the cost of its two cuts, which is the potential's less what the bare slabs gain in DFT. That pair's bare film is then compared, by its shape, with a table, made once beforehand, of the substrates that this library's calculations relaxed for the same cut of its face. Here the most like of them lies clearly above the lowest in a cell that tiles this one, of those with no more paired anions. So the film is also started from that lowest slab, strained to fit, and relaxed and run in the same way as the search's. It ends 0.12 J/m² lower, so the work of separation, the film's bare levels and the dipole are that film's. The field that carries the film's band edges to the interface in the joined cell is still fitted with the search's own film. Band edges are those of the unstrained bulk crystals in HSE06, plus any spin–orbit shift, lined up by the atoms' potentials in each slab's middle, and followed to the interface along any field there. The spin–orbit shifts of InSb are HSE06's own, on that build. They're how far the whole zone's edges move, against the mean potential, when the coupling is turned on. The spin–orbit shifts of Cu₃TaSe₄ are from r²SCAN in VASP.", "check_against_measurements": {"summary": "The valence offsets were compared with published measurements on 103 pairs, whatever face was measured, and the conduction offsets on 40, many of them derived from measured gaps. They were 0.91 and 0.93 eV off (root mean square). Half of the valence offsets were within 0.38 eV, but 19 missed by over 1 eV, and the worst by 3.9 eV. Sorted afterwards, those with a face that is said to be made neutral by a partly filled plane, or with a warning of a field, did no better than predicting no change, and those with a gap of over 6 eV were about 1.2 eV off. The work and the dipole are unchecked. About a fifth of the library was added after this comparison: most of its magnets, ordered alloys and semimetals, every crystal of over 24 atoms, and those with Pr, Nd or a noble gas.", "properties": {"valence offset": {"bar": "missed, with a mean error in a change of 0.92 eV, against a bar of 0.35 and 1.76 for predicting no change", "least_change_taken_as_resolved": "0.95 eV"}, "conduction offset": {"bar": "missed, with a mean error in a change of 0.70 eV, against a bar of 0.35 and 1.42 for predicting no change", "least_change_taken_as_resolved": "0.95 eV"}}}, "known_limit": "Our DFT code often warns that a k-mesh, which is shifted off Γ, lacks the crystal's symmetry. For 107 bulk crystals with that warning, the HSE06 gaps were within 0.1 eV of VASP's. Its effect on the slabs is untested.", "warnings": ["Nothing tests how far the two crystals would react in time, or whether this interface could be grown. Other faces, endings or oxygen contents can give very different values."], "caution": "Some of these results are doubtful; see the notes after them.", "substrate": {"formula": "InSb", "space_group": "F-43m", "lattice_lengths_A": [6.528, 6.528, 6.528], "face": "(110)", "cells_in_the_ending": 1, "outer_planes_before_relaxing": "InSb, InSb at 2.3 Å", "on_the_relaxed_bare_face": "each element's outermost atom lies at a depth of 0.0 Å for Sb and 0.8 Å for In", "hse06_gap_eV": 0.06, "r2scan_rvv10_gap_without_spin_orbit_coupling_eV": 0.09, "spin_orbit_coupling_included": true, "bare_ionisation_energy_eV": 4.56, "bare_electron_affinity_eV": 4.5}, "film": {"formula": "Cu3TaSe4", "space_group": "P-43m", "lattice_lengths_A": [5.619, 5.619, 5.619], "face": "(110)", "cells_in_the_ending": 1, "outer_planes_before_relaxing": "CuSe, CuTaSe₂ at 2.0 Å (the cut goes through a plane of Cu₂Se₂, and leaves it partly filled, with CuSe)", "on_the_relaxed_bare_face": "each element's outermost atom lies at a depth of 0.0 Å for Se, 1.9 Å for Ta and 1.9 Å for Cu", "note": "The lattice lengths are the unstrained crystal's, and the bare levels the strained film's.", "hse06_gap_eV": 2.39, "r2scan_rvv10_gap_without_spin_orbit_coupling_eV": 1.74, "spin_orbit_coupling_included": true, "bare_ionisation_energy_eV": 7.16, "bare_electron_affinity_eV": 4.76}, "fit": "2 cells of Cu₃TaSe₄(110) on 3 of InSb(110), with [1-10] along [1-1-2], in 90.4 Å² and 140 atoms; the film is strained by +0.6% and +0.6% in the plane and −0.2% along its normal", "values": {"valence_offset_eV": -0.91, "conduction_offset_eV": 1.43, "work_of_separation_J_per_m2": 0.45, "shortest_distance_across_A": 2.46, "interface_dipole_eV": null, "alignment": "straddling (type I), with the lower conduction edge in InSb and the higher valence edge in InSb"}, "standard_errors": {}, "definitions": {"valence_offset_eV": "The film's valence edge less the substrate's.", "conduction_offset_eV": "The film's conduction edge less the substrate's.", "work_of_separation_J_per_m2": "The energy to part the interface into two relaxed slabs, with the film still strained.", "shortest_distance_across_A": "The shortest distance between an atom of the substrate and one of the film.", "interface_dipole_eV": "How far joining raises the film's levels against the substrate's, from where a common vacuum level puts them."}, "search": ["the learned potential PET-MAD, with D3's dispersion, relaxed 32 placings, and has a work of separation of 0.60 J/m² for this one, against its own bare slabs", "InSb ends, before relaxing and in one cell of its face, in InSb, InSb at 2.3 Å", "Cu₃TaSe₄ ends, before relaxing and in one cell of its face, in CuSe, CuTaSe₂ at 2.0 Å (the cut goes through a plane of Cu₂Se₂, and leaves it partly filled, with CuSe)"], "other_endings": [], "bonding": "shortest distance across 2.46 Å (Cu–Sb, the film's atom first); contacts within 1.17 times their covalent radii and 0.7 Å of both atoms' shortest: Cu–Sb 2.2 per nm² at 2.46–2.52 Å, Cu–In 1.1 per nm² at 2.73 Å, Se–In 2.2 per nm² at 2.77–2.97 Å", "structure": {"cell_A": [[4.616, 6.528, 0.0], [-9.231, 6.528, 0.0], [0.0, 0.0, 56.0]], "symbols": "In Sb In Sb In Sb In Sb In Sb In Sb In Sb In Sb In Sb In Sb In Sb In Sb In Sb In Sb In Sb In Sb In Sb In Sb In Sb In Sb In Sb In Sb In Sb In Sb In Sb In Sb In Sb In Sb In Sb In Sb Se Cu Cu Ta Se Se Se Cu Cu Se Cu Ta Se Se Se Cu Cu Se Cu Ta Se Se Se Cu Cu Se Cu Ta Se Se Se Cu Cu Se Cu Ta Se Se Cu Se Se Cu Cu Ta Se Se Se Cu Cu Se Cu Ta Se Se Se Cu Cu Se Cu Ta Se Se Se Cu Cu Se Cu Ta Se Se Se Cu Cu Se Cu Ta Se Se Cu Se", "substrate_atoms": 60, "positions_from_the_learned_potential_A": [[-2.31, 10.26, 7.51], [-4.62, 11.63, 6.69], [-4.61, 6.47, 9.19], [-2.3, 8.11, 9.28], [-2.31, 9.79, 11.56], [-4.62, 11.42, 11.56], [-4.62, 6.53, 13.87], [-2.31, 8.16, 13.87], [-2.31, 9.79, 16.17], [-4.62, 11.42, 16.17], [-4.62, 6.53, 18.48], [-2.31, 8.16, 18.48], [-2.31, 9.79, 20.79], [-4.62, 11.42, 20.79], [-4.62, 6.53, 23.1], [-2.31, 8.16, 23.1], [-2.4, 9.92, 25.29], [-4.74, 11.41, 25.36], [-4.48, 6.82, 27.3], [-2.18, 8.53, 27.7], [2.3, 3.73, 7.51], [0.0, 5.1, 6.69], [-4.61, 13.0, 9.19], [-6.92, 8.11, 9.28], [2.31, 3.26, 11.56], [-0.0, 4.9, 11.56], [0.0, 0.0, 13.87], [-6.92, 8.16, 13.87], [-6.92, 9.79, 16.17], [-0.0, 4.9, 16.17], [0.0, 0.0, 18.48], [-6.92, 8.16, 18.48], [2.31, 3.26, 20.79], [-0.0, 4.9, 20.79], [0.0, 0.0, 23.1], [-6.92, 8.16, 23.1], [2.23, 3.18, 25.48], [0.0, 4.92, 25.42], [4.47, 6.59, 27.59], [-6.95, 8.04, 27.78], [-2.31, 3.73, 7.51], [-4.62, 5.1, 6.69], [0.01, 6.47, 9.19], [2.31, 8.11, 9.28], [-2.31, 3.26, 11.56], [-4.62, 4.9, 11.56], [0.0, 6.53, 13.87], [-2.31, 1.63, 13.87], [-2.31, 3.26, 16.17], [-4.62, 4.9, 16.17], [0.0, 6.53, 18.48], [2.31, 8.16, 18.48], [-2.31, 3.26, 20.79], [-4.62, 4.9, 20.79], [0.0, 6.53, 23.1], [-2.31, 1.63, 23.1], [-2.23, 3.14, 25.53], [-4.56, 4.81, 25.36], [0.18, 7.04, 27.28], [-2.17, 1.93, 28.09], [-0.21, 7.05, 49.31], [-2.29, 6.21, 48.81], [-3.6, 9.7, 47.31], [-1.28, 8.1, 47.35], [-3.63, 7.24, 47.21], [-1.3, 10.5, 47.37], [-2.43, 4.01, 45.34], [-0.15, 9.78, 45.36], [-2.37, 6.45, 45.29], [-0.11, 7.33, 45.34], [-5.89, 6.47, 43.36], [-3.59, 4.83, 43.35], [-1.28, 10.55, 43.35], [-3.59, 7.28, 43.35], [-0.13, 7.28, 41.39], [-2.43, 6.46, 41.37], [-0.12, 9.72, 41.37], [-2.44, 4.01, 41.36], [-3.59, 9.73, 39.39], [-1.28, 8.09, 39.39], [-3.59, 7.28, 39.39], [-1.28, 10.54, 39.39], [-2.44, 4.01, 37.42], [-0.12, 9.72, 37.41], [-2.43, 6.46, 37.41], [-0.13, 7.28, 37.39], [-5.89, 6.47, 35.43], [-3.59, 4.83, 35.42], [-1.28, 10.55, 35.43], [-3.59, 7.28, 35.43], [-0.23, 7.24, 33.52], [-2.51, 6.47, 33.45], [-0.14, 9.69, 33.39], [-2.45, 4.02, 33.43], [-3.34, 9.89, 31.49], [-1.29, 7.89, 31.41], [-3.72, 7.44, 31.56], [-0.99, 10.29, 31.21], [-2.84, 6.83, 29.43], [-0.53, 6.14, 29.82], [-4.82, 10.32, 49.31], [-6.91, 9.48, 48.81], [1.02, 6.44, 47.31], [3.34, 4.84, 47.35], [0.99, 3.98, 47.21], [3.31, 7.24, 47.37], [-7.05, 7.28, 45.34], [4.46, 6.52, 45.36], [2.25, 3.19, 45.29], [-4.72, 10.59, 45.34], [-1.28, 3.2, 43.36], [1.03, 1.57, 43.35], [3.34, 7.28, 43.35], [1.03, 4.01, 43.35], [-4.75, 10.54, 41.39], [2.18, 3.2, 41.37], [4.49, 6.46, 41.37], [-7.05, 7.28, 41.36], [1.03, 6.47, 39.39], [3.33, 4.83, 39.39], [1.03, 4.02, 39.39], [3.34, 7.28, 39.39], [-7.05, 7.28, 37.42], [4.49, 6.46, 37.41], [2.19, 3.19, 37.41], [-4.74, 10.54, 37.39], [-1.28, 3.2, 35.43], [1.03, 1.57, 35.42], [3.34, 7.28, 35.43], [1.03, 4.01, 35.43], [-4.58, 10.62, 33.46], [-6.84, 9.7, 33.53], [4.48, 6.52, 33.46], [-7.03, 7.27, 33.45], [0.98, 6.15, 31.74], [3.46, 4.91, 31.48], [1.3, 3.74, 31.44], [3.13, 7.28, 31.59], [-6.57, 9.73, 29.56], [-4.5, 10.9, 29.45]], "relaxed_positions_A": [[-2.31, 10.26, 7.51], [-4.62, 11.63, 6.69], [-4.61, 6.47, 9.19], [-2.3, 8.11, 9.28], [-2.31, 9.79, 11.56], [-4.62, 11.42, 11.56], [-4.62, 6.53, 13.87], [-2.31, 8.16, 13.87], [-2.31, 9.79, 16.17], [-4.62, 11.42, 16.17], [-4.62, 6.53, 18.48], [-2.31, 8.16, 18.48], [-2.31, 9.79, 20.79], [-4.62, 11.42, 20.79], [-4.62, 6.53, 23.1], [-2.31, 8.16, 23.1], [-2.44, 9.91, 25.26], [-4.76, 11.43, 25.37], [-4.48, 6.87, 27.25], [-2.17, 8.58, 27.72], [2.3, 3.73, 7.51], [0.0, 5.1, 6.69], [-4.61, 13.0, 9.19], [-6.92, 8.11, 9.28], [2.31, 3.26, 11.56], [0.0, 4.9, 11.56], [0.0, 0.0, 13.87], [-6.92, 8.16, 13.87], [-6.92, 9.79, 16.17], [0.0, 4.9, 16.17], [0.0, 0.0, 18.48], [-6.92, 8.16, 18.48], [2.31, 3.26, 20.79], [0.0, 4.9, 20.79], [0.0, 0.0, 23.1], [-6.92, 8.16, 23.1], [2.22, 3.18, 25.46], [0.0, 4.94, 25.43], [4.48, 6.63, 27.59], [-6.94, 8.07, 27.8], [-2.31, 3.73, 7.51], [-4.62, 5.1, 6.69], [0.01, 6.47, 9.19], [2.31, 8.11, 9.28], [-2.31, 3.26, 11.56], [-4.62, 4.9, 11.56], [0.0, 6.53, 13.87], [-2.31, 1.63, 13.87], [-2.31, 3.26, 16.17], [-4.62, 4.9, 16.17], [0.0, 6.53, 18.48], [2.31, 8.16, 18.48], [-2.31, 3.26, 20.79], [-4.62, 4.9, 20.79], [0.0, 6.53, 23.1], [-2.31, 1.63, 23.1], [-2.21, 3.14, 25.52], [-4.56, 4.8, 25.38], [0.19, 7.06, 27.3], [-2.16, 1.98, 28.09], [-0.18, 7.03, 49.34], [-2.27, 6.19, 48.84], [-3.58, 9.68, 47.34], [-1.25, 8.08, 47.38], [-3.6, 7.22, 47.24], [-1.28, 10.48, 47.4], [-2.41, 3.99, 45.37], [-0.13, 9.76, 45.39], [-2.34, 6.43, 45.32], [-0.09, 7.3, 45.37], [-5.87, 6.44, 43.39], [-3.57, 4.81, 43.38], [-1.26, 10.52, 43.38], [-3.57, 7.25, 43.39], [-0.11, 7.25, 41.42], [-2.41, 6.44, 41.4], [-0.1, 9.7, 41.4], [-2.41, 3.99, 41.39], [-3.56, 9.71, 39.42], [-1.26, 8.07, 39.42], [-3.57, 7.26, 39.42], [-1.26, 10.52, 39.42], [-2.42, 3.99, 37.45], [-0.1, 9.7, 37.44], [-2.41, 6.43, 37.44], [-0.11, 7.25, 37.42], [-5.87, 6.44, 35.46], [-3.57, 4.81, 35.46], [-1.26, 10.52, 35.46], [-3.57, 7.25, 35.46], [-0.22, 7.21, 33.56], [-2.51, 6.45, 33.46], [-0.11, 9.65, 33.43], [-2.43, 3.99, 33.46], [-3.37, 9.86, 31.48], [-1.29, 7.87, 31.46], [-3.74, 7.42, 31.59], [-1.01, 10.27, 31.27], [-2.86, 6.87, 29.45], [-0.53, 6.16, 29.82], [-4.8, 10.29, 49.34], [-6.89, 9.45, 48.84], [1.04, 6.42, 47.34], [3.36, 4.81, 47.38], [1.01, 3.96, 47.24], [3.34, 7.22, 47.4], [-7.03, 7.25, 45.37], [4.49, 6.5, 45.39], [2.27, 3.17, 45.32], [-4.7, 10.57, 45.37], [-1.26, 3.18, 43.39], [1.05, 1.54, 43.38], [3.36, 7.26, 43.38], [1.05, 3.99, 43.39], [-4.72, 10.52, 41.42], [2.21, 3.17, 41.4], [4.52, 6.43, 41.4], [-7.03, 7.25, 41.39], [1.05, 6.44, 39.42], [3.36, 4.81, 39.42], [1.05, 3.99, 39.42], [3.36, 7.25, 39.42], [-7.03, 7.25, 37.45], [4.51, 6.44, 37.44], [2.21, 3.17, 37.44], [-4.72, 10.52, 37.42], [-1.26, 3.18, 35.46], [1.05, 1.54, 35.46], [3.36, 7.26, 35.46], [1.05, 3.99, 35.46], [-4.56, 10.61, 33.49], [-6.83, 9.68, 33.54], [4.5, 6.52, 33.48], [-7.0, 7.26, 33.47], [0.99, 6.17, 31.71], [3.47, 4.9, 31.52], [1.3, 3.75, 31.47], [3.16, 7.28, 31.61], [-6.6, 9.73, 29.58], [-4.52, 10.88, 29.48]], "largest_force_eV_per_A": 0.034}, "notes_on_the_results": {"warnings": ["Spin–orbit coupling may close or invert InSb's gap, so its edges may be out by a few tenths of an eV.", "Cu₃TaSe₄'s bare levels, and so the dipole, are those of its partly filled plane, and may be far from a real surface's. So may the line-up, where the crystals hardly bond.", "The joined cell has rearranged, moving an atom of Se in Cu₃TaSe₄ by 1.2 Å, and another search could end elsewhere.", "Alone, the slab of Cu₃TaSe₄ has rearranged, moving an atom of Cu by 3.9 Å. Its bare levels are that slab's, and the work is measured against it.", "The joined cell is the search's own, and wasn't started again from the lower bare film, so it may not be the lowest. A lower one would have a higher work, and could have another line-up and dipole.", "The comparison with measurements had each search's own bare slabs and joined cell, so it doesn't test a work that is found this way.", "The comparison with measurements had no search of the whole zone, and took every spin–orbit shift from r²SCAN, so it doesn't test how the edges of InSb are found here."], "why_null": "Values of interface_dipole_eV that aren't known to be sound are left out."}, "run_times": ["structure search with the learned potential PET-MAD and D3 (140 atoms): 179 s on 16 vCPUs (AMD EPYC).", "r²SCAN+rVV10 potentials and edges of a bulk crystal in our DFT code, 2 runs (2 to 8 atoms): 5 s each on 16 vCPUs (AMD EPYC).", "HSE06 band edges of a bulk crystal in our DFT code, 2 runs (2 to 8 atoms): 6 to 12 s each on 16 vCPUs (AMD EPYC).", "r²SCAN+rVV10 relaxation of a slab in our DFT code, 3 runs (60 to 140 atoms): 36 to 781 s each on 16 vCPUs (AMD EPYC, Intel Xeon).", "r²SCAN+rVV10 single point of a slab in our DFT code, 3 runs (60 to 140 atoms): 75 to 495 s each on 16 vCPUs (Intel Xeon).", "r²SCAN+rVV10 relaxation of the film that starts from the table's slab in our DFT code (80 atoms): 120 s on 16 vCPUs (Intel Xeon).", "r²SCAN+rVV10 single point of the film that starts from the table's slab in our DFT code (80 atoms): 98 s on 16 vCPUs (Intel Xeon).", "HSE06 band edges of InSb, at listed points and over the zone, in our DFT code (2 atoms): 8 s on 16 vCPUs (AMD EPYC).", "HSE06 band edges of InSb over the zone, without and with spin–orbit coupling, each started from r²SCAN, in our DFT code (2 atoms): 74 s on 16 vCPUs (Intel Xeon).", "HSE06 band edges of Cu₃TaSe₄, at listed points and over the zone, in our DFT code (8 atoms): 18 s on 16 vCPUs (AMD EPYC)."]}